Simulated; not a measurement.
{"formula": "MgTaF6", "space_group": "C2/m", "property": "lattice thermal conductivity", "of": {"temperature_K": 300}, "method": {"name": "harmonic phonons by finite displacements in r²SCAN", "program": "Our DFT code for the forces and phonopy 4.13 for the interpolation, with our own scripts for the force constants and sums", "known_error": "In our tests of r²SCAN, 11 of 136 crystals with a measured structure had an imaginary mode, and in 7 crystals whose lowest mode was at 20i to 73i cm⁻¹, VASP's lay within 9 cm⁻¹ of it."}, "notes": ["Wavevectors q are in the reciprocal axes of the conventional cell.", "The values leave out spin–orbit coupling.", "The remaining notes are on the crystal's structure and ground state.", "The magnetic orders were compared without spin–orbit coupling, which is strong on Ta, and can change which is lowest.", "r²SCAN can choose the wrong magnetic order, or give one to a crystal that really has none."], "caution": "Some of these results are doubtful; see the notes after them.", "structure": {"cell": {"a": 8.987, "b": 5.749, "c": 5.218, "beta": 120.56}, "sites": [["Mg", "2a", 0, 0, 0], ["Ta", "2d", 0, 0.5, 0.5], ["F", "4i", 0.2453, 0, 0.3213], ["F", "8j", 0.0485, 0.2436, 0.7852]], "relaxed_in": "r²SCAN", "starting_structure": "a guess, made by putting other elements into a structure that a learned potential had relaxed, and scaling its cell"}, "values": {"conductivity_W_per_m_K": null}, "ground_state": {"method": "r²SCAN", "program": "our DFT code", "energy_above_hull_meV_per_atom": 74, "magnetic_order": "ferromagnetic", "kind_of_order_is_decided_in_this_method": false}, "notes_on_the_results": {"notes": ["No conductivity was calculated, since the Boltzmann equation needs every phonon to be real.", "There are imaginary modes at 2 of the 6 wavevectors that were calculated. The lowest calculated mode is 24i cm⁻¹ at the zone-boundary point q = (1, 0, 0). It has 100% of its kinetic energy on F. F moves furthest. So the crystal would probably distort at 0 K, unless zero-point motion prevents it. Heat can make such a structure stable, which harmonic phonons can't show.", "The remaining notes are on the crystal's structure and ground state.", "The crystal's relaxation began in space group Fm-3m with 8 atoms in the primitive cell, and didn't keep that symmetry.", "The magnetic order is undecided, since the lowest states are too close to rank with confidence.", "The gap depends on the order: in r²SCAN and on the same k-points, another state, with opposed spins and no net moment, has a gap that is 0.06 eV wider.", "Without a U, the gap in r²SCAN of a compound with moments on an open d shell can be several times too narrow."]}, "run_times": {"this_property": ["Our DFT code, r²SCAN single point, 69 runs (spin-polarised): from 9 s (8 atoms, 480 k-points) to 64 s (16 atoms, 240 k-points) on 16 vCPUs, summing to 36 min.", "Our DFT code, PBEsol+U single point, 3 runs (spin-polarised): from 11 s to 35 s (both of those: 32 atoms, 24 k-points) on 4 vCPUs, summing to 63 s.", "Our DFT code, PBEsol+U single point (32 atoms, 96 k-points, spin-polarised): 24 s on 16 vCPUs (Intel Xeon).", "Our DFT code, PBEsol+U search for the lowest filling of the orbitals (32 atoms, 9 k-points, spin-polarised, light settings): 5.5 min on 4 vCPUs (Intel Xeon).", "Our DFT code, PBEsol+U relaxation (32 atoms, 24 k-points, spin-polarised, 9 steps): 17 s on 16 vCPUs (AMD EPYC).", "Our DFT code, PBEsol+U single point with band energies (8 atoms, 336 k-points, bands at 150 k-points, spin-polarised): 11 s on 16 vCPUs (Intel Xeon).", "Our DFT code, PBEsol+U single point with band energies, 2 runs (8 atoms, 336 k-points, spin-polarised): 21 s (bands at 15 k-points) and 23 s (bands at 36 k-points) on 4 vCPUs (Intel Xeon).", "Our DFT code, PBEsol+U DFPT permittivity and Born charges with their ground state (8 atoms, 5×5×5 k-mesh, further k-points of its own for the field's response, spin-polarised): 14 s on 16 vCPUs (AMD EPYC).", "phonopy, phonon spectrum and thermal properties from given force constants (8 atoms): 3 s on 4 vCPUs (Intel Xeon).", "phonopy, phonon density of states from given force constants (8 atoms): 2 s on 4 vCPUs (Intel Xeon).", "Together these used 10 vCPU-hours."]}}